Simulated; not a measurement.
{"property": "nucleation of a metal on a surface: a small cluster, flat against heaped", "metal": "Nb", "atoms": 4, "substrate": "Al(111)", "series": ["Nb clusters on Al(111), by the number of atoms", "Clusters of 4 atoms on Al(111), by the metal", "Clusters of 4 Nb atoms, by the substrate"], "slab": "The slab was cut from the bulk crystal, and its lowest 32 atoms are held. Its cell has 64 atoms.", "method": "Plane-wave PAW DFT in our DFT code, with a dipole correction, a 3×3 k-mesh and 0.15 eV of Gaussian smearing, from which the energies are extrapolated to none. r²SCAN+rVV10 (cutoff 450 eV) chose the structures. RPBE (420 eV) and PBEsol (420 eV) relaxed those again wherever they give a value, with no wider search. Each of these has its own lattice constant. r²SCAN+rVV10 in VASP (600 eV) gives single points on r²SCAN+rVV10's structures, for which two starts of the spins were tried. In our DFT code each final energy had a search for lower electronic states with collinear spins, which doesn't try every magnetic order. There is no spin–orbit, zero-point or thermal term, and no vibrations were calculated. The free atom is in each method's lowest state, which needn't be the real atom's.", "search": "The learned potentials PET-MAD-S v1.6.0 and PET-OMat-S v1.0.0 (with D3) relaxed 200 random, grown and altered starts, and any that split or came within 4.3 Å of its periodic image was dropped. r²SCAN+rVV10 at 450 eV on a 2×2 k-mesh shifted off Γ began to relax 14 of their low structures, and went on with 8, of which 4 had the full settings. A potential also chose some of the relaxations' steps, but every structure here ends on DFT's own forces (at most 0.06 eV/Å, or 0.08 in the other relaxed methods).", "definitions": "A cluster is heaped if an atom sits on top of others, or stands over 1.2 Å above one and clearly further from the slab, so an upright one counts. Any other is called flat, and can be tilted, puckered or even three-dimensional. Either may be a saddle. One under which a bond of the slab has parted counts apart, as reacted. Reactions, alloying and defects weren't searched for. But for their difference, the energies are of the lower of flat and heaped, and a positive binding is a gain.", "known_errors": "This method missed our own marks against measurements. In r²SCAN+rVV10, dimers' binding on metals had a median error of 47% (0.09 eV; always guessing the measured median gives 34%), too strong in 6 of 14, with the right sign in 10 of 11 changes over 0.1 eV. Lone atoms' binding, nearly all on metals, had a median error of 26% (0.53 eV; always guessing the measured median gives 15%), too strong in 21 of 26, with the right sign in 48 of 62 changes over 0.1 eV. Whether the flat cluster of six is the lower gave the observed wetting in 50 of 59 pairs, and wrongly said 'wets' in 9 and 'does not wet' in 0, while guessing that metals alone are wetted gets 50. No nitride, silica or passivated face was among these. A search of twice the effort from another seed, on 25 random pairs of this sort, ended over 0.1 eV lower for 8 of 129 structures and as much higher for 1 (by at most 1.2 eV, or 11% of that one's binding against free atoms). It found 6 forms that the first hadn't, and missed 3. With a denser mesh (and a metal one layer thicker) or a wider sheet, the binding per atom of 12 clusters of four against free atoms moved by at most 0.09 eV (2%). Heaped less flat moved by at most 0.11 eV (10% of its mean size), but for one case whose new search missed the lowest heap, by 2.0 eV.", "doubts": ["Some of these results are doubtful; see the notes after them."], "energies_eV": {"heaped less flat, for the whole cluster (positive if flat is lower)": {"r²SCAN+rVV10": 0.88, "RPBE": 0.78, "PBEsol": 0.93, "r²SCAN+rVV10 in VASP": 0.89}, "binding per atom, against lone adatoms": {"r²SCAN+rVV10": 1.45, "RPBE": 1.4, "PBEsol": 1.58}, "binding of the last atom, against a lone adatom": {"r²SCAN+rVV10": 1.6, "RPBE": 1.44, "PBEsol": 1.73}, "energy per atom over the bulk metal": {"r²SCAN+rVV10": 1.65, "RPBE": 1.39, "PBEsol": 1.6}, "binding per atom, against free atoms": {"r²SCAN+rVV10": 5.11, "RPBE": 5.0, "PBEsol": 6.1, "r²SCAN+rVV10 in VASP": 5.09}, "binding against two clusters, of 2 and 2 atoms": {"r²SCAN+rVV10": 1.64, "PBEsol": 1.49}}, "agreement_on_the_sign": {"heaped less flat, for the whole cluster (positive if flat is lower)": "all 3 methods agree", "binding per atom, against lone adatoms": "all 3 methods agree"}, "reacted_over_the_lowest_intact_in_r²SCAN+rVV10_eV": -2.35, "structures_in_r²SCAN+rVV10": {"surface_cell_ang": [[11.28, 0.0], [5.64, 9.77]], "flat": {"shape": "planar", "raised_atoms": 0, "distances_between_neighbours_ang": [2.31, 2.36, 2.72, 2.87, 2.88], "each_atom's_nearest_in_the_slab_ang": ["Al 2.63, Al 2.77, Al 2.92", "Al 2.61, Al 2.69, Al 2.80", "Al 2.65, Al 2.69, Al 2.86, Al 2.95", "Al 2.70, Al 2.77"], "heights_over_the_clean_slab's_highest_atom_but_H_ang": [2.07, 1.97, 2.0, 2.19], "largest_move_of_a_slab_atom_but_H_ang": 0.6, "atoms'_Hirshfeld_moments_muB": [0.2, 0.1, 0.1, 0.0], "moment_of_the_cell_muB": 0.4, "work_function_eV": 3.65, "binding_within_the_cluster_lifted_off_and_frozen_eV": 10.49, "binding_of_that_frozen_cluster_to_the_slab_eV": 9.94, "distance_to_its_periodic_image_ang": 7.6, "atoms_from_its_middle_ang": ["Nb 1.42 0.43 0.01", "Nb 0.15 -2.15 -0.09", "Nb -0.24 2.10 -0.06", "Nb -1.33 -0.38 0.13"], "nearest_slab_atoms_ang": ["Al -0.83 -1.30 -2.36", "Al 0.59 1.13 -2.38", "Al -0.78 3.65 -2.19", "Al 0.68 -3.83 -2.12", "Al 2.04 -1.37 -1.99", "Al -2.20 1.21 -1.95", "Al 3.48 1.07 -1.96", "Al 1.98 3.43 -1.47", "Al -2.10 -3.69 -1.64", "Al -3.59 -1.25 -1.89"]}, "heaped": {"shape": "three-dimensional", "raised_atoms": 1, "distances_between_neighbours_ang": [2.26, 2.53, 2.56, 2.6, 3.0, 3.02], "each_atom's_nearest_in_the_slab_ang": ["Al 2.65, Al 2.71, Al 2.89, Al 2.92", "Al 2.67, Al 2.68, Al 2.86, Al 2.93", "Al 2.54, Al 2.84, Al 2.91", "Al 4.01"], "heights_over_the_clean_slab's_highest_atom_but_H_ang": [2.03, 2.03, 1.99, 3.8], "largest_move_of_a_slab_atom_but_H_ang": 0.43, "atoms'_Hirshfeld_moments_muB": [0.0, 0.0, 0.0, 0.0], "moment_of_the_cell_muB": 0.0, "work_function_eV": 3.67, "binding_within_the_cluster_lifted_off_and_frozen_eV": 11.0, "binding_of_that_frozen_cluster_to_the_slab_eV": 8.55, "distance_to_its_periodic_image_ang": 8.6, "atoms_from_its_middle_ang": ["Nb 1.61 0.27 -0.44", "Nb -0.59 1.52 -0.43", "Nb -0.87 -1.46 -0.47", "Nb -0.15 -0.32 1.34"], "nearest_slab_atoms_ang": ["Al -1.42 -2.33 -2.80", "Al 3.01 0.22 -2.68", "Al -1.40 2.73 -2.67", "Al 0.03 0.13 -2.64", "Al 1.47 2.65 -2.06", "Al -2.64 0.22 -2.06", "Al 1.47 -2.14 -2.10"]}, "reacted": {"shape": "three-dimensional", "distances_between_neighbours_ang": [2.39, 2.53, 2.72, 2.9, 3.15], "each_atom's_nearest_in_the_slab_ang": ["Al 2.60, Al 2.75, Al 2.77, Al 2.78", "Al 2.68, Al 2.71, Al 3.04", "Al 2.74, Al 2.76, Al 2.79, Al 2.79, Al 2.79, Al 2.80", "Al 2.68, Al 2.69, Al 2.84"], "heights_over_the_clean_slab's_highest_atom_but_H_ang": [2.0, 2.16, -0.06, 2.03], "slab_bonds_parted": {"Al–Al": 11}, "largest_move_of_a_slab_atom_but_H_ang": 2.84, "atoms'_Hirshfeld_moments_muB": [0.0, 0.0, 0.0, 0.0], "moment_of_the_cell_muB": 0.0, "work_function_eV": 3.67, "distance_to_its_periodic_image_ang": 7.6, "atoms_from_its_middle_ang": ["Nb -2.19 -0.41 0.47", "Nb 0.66 -0.95 0.63", "Nb 1.80 0.11 -1.59", "Nb -0.27 1.25 0.50"], "nearest_slab_atoms_ang": ["Al -0.93 -0.01 -1.78", "Al -1.11 -2.96 0.52", "Al 0.38 2.56 -1.75", "Al 0.48 -2.45 -1.62", "Al -4.03 0.13 -1.51", "Al 4.56 0.13 -1.48", "Al -2.58 -2.27 -1.56", "Al 3.21 -0.75 -3.84", "Al 1.79 1.70 -3.89", "Al 3.19 -2.30 -1.41", "Al 3.16 2.56 -1.50", "Al 0.43 -0.76 -3.90", "Al -2.43 2.32 -1.00"]}}, "lone_adatom": {"binding_against_the_free_atom_eV": {"r²SCAN+rVV10": 3.65, "RPBE": 3.6, "PBEsol": 4.52}, "in_r²SCAN+rVV10": {"each_atom's_nearest_in_the_slab_ang": ["Al 2.56, Al 2.57, Al 2.76, Al 2.90"], "heights_over_the_clean_slab's_highest_atom_but_H_ang": [1.86], "largest_move_of_a_slab_atom_but_H_ang": 0.32, "atoms'_Hirshfeld_moments_muB": [2.3], "moment_of_the_cell_muB": 2.4, "work_function_eV": 3.62}}, "free_atom's_unpaired_electrons": {"r²SCAN+rVV10": 5.0, "RPBE": 5.0, "PBEsol": 5.0, "r²SCAN+rVV10 in VASP": 5.0}, "bulk_metal_cohesive_energy_eV": {"r²SCAN+rVV10": 6.76, "RPBE": 6.39, "PBEsol": 7.7}, "clean_slab_in_r²SCAN+rVV10": {"work_function_eV": 4.14}, "other_runs": "Those of the lone adatom, the clean slab and the other references are in this pair's record of two atoms, and each smaller cluster's in its own.", "notes_on_the_results": {"doubts": ["With 4 Nb a reacted structure lies lower in r²SCAN+rVV10, so the intact ones that the energies use are only metastable.", "The program questioned the state or energy of the free atom in PBEsol (fractionally_occupied_shell)."]}, "run_times": ["search for a cluster's structures on the learned potential PET-MAD-S v1.6.0 (68 atoms): 432 s on 8 vCPUs (AMD EPYC).", "search for a cluster's structures on the learned potential PET-OMat-S v1.0.0 (68 atoms): 193 s on 8 vCPUs (Intel Xeon).", "r²SCAN+rVV10 points of a first look at a cluster (first steps chosen on PET-MAD-S v1.6.0, corrected to them), in our DFT code, 6 runs (68 atoms): 18 to 25 s each on one H100.", "r²SCAN+rVV10 points of a first look at a cluster (first steps chosen on PET-OMat-S v1.0.0, corrected to them), in our DFT code, 8 runs (68 atoms): 15 to 18 s each on one H100.", "r²SCAN+rVV10 points that relax a cluster (first steps chosen on PET-OMat-S v1.0.0, corrected to them), in our DFT code, 3 runs (68 atoms): 16 to 18 s each on one H100.", "r²SCAN+rVV10 points that relax a cluster (first steps chosen on PET-MAD-S v1.6.0, corrected to them), in our DFT code (68 atoms): 39 s on one H100.", "r²SCAN+rVV10 points that relax a cluster, with the search for lower states (first steps chosen on PET-MAD-S v1.6.0, corrected to them), in our DFT code, 2 runs (68 atoms): 46 to 65 s each on one H100.", "r²SCAN+rVV10 points that relax a cluster, with the search for lower states (first steps chosen on PET-OMat-S v1.0.0, corrected to them), in our DFT code, 2 runs (68 atoms): 31 to 43 s each on one H100.", "RPBE points that relax a cluster, with the search for lower states (first steps chosen on PET-MAD-S v1.6.0, corrected to them), in our DFT code, 2 runs (68 atoms): 25 to 27 s each on one H100.", "PBEsol points that relax a cluster, with the search for lower states (first steps chosen on PET-MAD-S v1.6.0, corrected to them), in our DFT code, 2 runs (68 atoms): 28 s each on one H100.", "r²SCAN+rVV10 single points of a cluster lifted off its slab, with the search for lower states, in our DFT code, 2 runs (4 atoms): 22 to 25 s each on one H100."]}